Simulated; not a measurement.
{"formula": "CdGaSbSe", "space_group": "R3m", "property": "Seebeck coefficient against doping and temperature", "of": {"carriers": "electrons"}, "method": {"name": "Boltzmann equation at a constant relaxation time, on r²SCAN's bands with spin–orbit coupling and without rVV10", "program": "The DFT code and BoltzTraP2 26.3.1", "known_error": "In our tests on 18 doped crystals with gaps under 1 eV in r²SCAN, it missed 76 measured coefficients by 24 μV/K in the median, and nine in ten by under 100."}, "notes": ["BoltzTraP2 interpolated the bands from 157 k-points that symmetry leaves distinct, and misses further points near the edges by about 1 meV.", "Each mass is that of one parabolic band with as many electrons and the same conductivity or Seebeck coefficient. Those are of the electrons alone, and count the undoped crystal's own among them.", "The values without an axis are for grains of all orientations side by side.", "While one sign of carrier conducts, the coefficient depends on how the relaxation time changes with energy, and not on its length. The second set of values has scattering in proportion to the density of states, which in doped crystals missed measurements by more, nearly always falling short, and sometimes had the wrong sign.", "Doping only moves the Fermi level in the static crystal's bands, which is crude at 10²¹ per cm³. Phonon drag and polarons are left out, and whether the crystal can be so doped or so heated isn't calculated.", "The remaining notes are on the crystal's structure and ground state.", "Without spin–orbit coupling, a narrow gap in r²SCAN+rVV10 of a compound of Sb, Te, Hg or Tl can be too wide as well as too narrow.", "With spin–orbit coupling a gap in r²SCAN+rVV10 is usually too narrow, so it needn't be nearer the real one than the gap without."], "caution": "Some of these results are doubtful; see the notes after them.", "values": {"net_doping_per_cm3": [1e+18, 1e+19, 1e+20, 1e+21], "seebeck_coefficient_microvolt_per_K": {"300 K": [-152, -52, null, null], "600 K": [-244, -103, null, null], "900 K": [-249, -157, -118, null]}, "seebeck_coefficient_with_scattering_by_density_of_states_microvolt_per_K": {"300 K": [-95, -11, null, null], "600 K": [-171, -35, null, null], "900 K": [-206, -65, 22, null]}, "seebeck_coefficient_by_axis_microvolt_per_K": {"a": {"300 K": [-149, -48, null, null], "600 K": [-237, -97, null, null], "900 K": [-220, -153, -133, null]}, "c": {"300 K": [-160, -57, null, null], "600 K": [-256, -111, null, null], "900 K": [-303, -162, -94, null]}}, "conductivity_over_relaxation_time_1e18_per_ohm_m_s": {"300 K": [0.38, 2.6, null, null], "600 K": [0.32, 2.4, null, null], "900 K": [0.34, 2.2, 13, null]}, "conductivity_over_relaxation_time_by_axis_1e18_per_ohm_m_s": {"a": {"300 K": [0.38, 2.4, null, null], "600 K": [0.31, 2.2, null, null], "900 K": [0.33, 2.0, 12, null]}, "c": {"300 K": [0.37, 2.9, null, null], "600 K": [0.33, 2.8, null, null], "900 K": [0.36, 2.5, 15, null]}}, "undoped_seebeck_coefficient_microvolt_per_K": {"300 K": -288, "600 K": -194, "900 K": -150}, "undoped_seebeck_coefficient_with_scattering_by_density_of_states_microvolt_per_K": {"300 K": -691, "600 K": -370, "900 K": -254}, "undoped_seebeck_coefficient_by_axis_microvolt_per_K": {"a": {"300 K": -139, "600 K": -100, "900 K": -71}, "c": {"300 K": -788, "600 K": -452, "900 K": -342}}, "undoped_conductivity_over_relaxation_time_1e18_per_ohm_m_s": {"300 K": 0.00013, "600 K": 0.025, "900 K": 0.19}, "undoped_conductivity_over_relaxation_time_by_axis_1e18_per_ohm_m_s": {"a": {"300 K": 0.00015, "600 K": 0.028, "900 K": 0.2}, "c": {"300 K": 8.8e-05, "600 K": 0.02, "900 K": 0.17}}, "undoped_carriers_of_each_sign_per_cm3": {"300 K": 210000000000000.0, "600 K": 5.7e+16, "900 K": 5.4e+17}, "fermi_level_above_the_conduction_band_bottom_eV": {"300 K": [0.05, 0.21, null, null], "600 K": [0.0, 0.19, null, null], "900 K": [-0.06, 0.15, 0.5, null]}, "conductivity_mass_in_electron_masses": {"300 K": [0.075, 0.11, null, null], "600 K": [0.089, 0.12, null, null], "900 K": [0.11, 0.13, 0.22, null]}, "seebeck_mass_in_electron_masses": {"300 K": [0.062, 0.081, null, null], "600 K": [0.07, 0.086, null, null], "900 K": [0.084, 0.1, 0.32, null]}, "highest_power_factor_over_relaxation_time_1e10_W_per_m_K2_s": {"300 K": 0.89, "600 K": 5.3, "900 K": 18}, "doping_at_that_power_factor_per_cm3": {"300 K": 1e+18, "600 K": 8e+19, "900 K": 1e+20}, "seebeck_coefficient_at_that_power_factor_microvolt_per_K": {"300 K": -136, "600 K": -70, "900 K": -118}, "with_a_coefficient_of_at_least_100_microvolt_per_K": {"highest_power_factor_over_relaxation_time_1e10_W_per_m_K2_s": {"600 K": 2.6}, "doping_at_that_power_factor_per_cm3": {"600 K": 7e+18}, "seebeck_coefficient_at_that_power_factor_microvolt_per_K": {"600 K": -120}}, "gap_of_these_bands_eV": 0.44}, "structure": {"cell": {"a": 4.305, "c": 21.238}, "sites": [["Cd", "3a", 0, 0, 0], ["Ga", "3a", 0, 0, 0.4956], ["Sb", "3a", 0, 0, 0.8692], ["Se", "3a", 0, 0, 0.3799]], "relaxed_in": "r²SCAN+rVV10", "starting_structure": "a guess, made by putting other elements into a structure that a learned potential had relaxed, and scaling its cell"}, "ground_state": {"method": "r²SCAN+rVV10", "program": "dft", "energy_above_hull_meV_per_atom": 13, "magnetic_order": "none"}, "notes_on_the_results": {"notes": ["The undoped crystal's own electrons and holes change the coefficient by 10 μV/K or more up to 10¹⁸ per cm³ at 900 K, and the second set's often at heavier doping and lower temperature too. Those values hang on the gap, and on giving electrons and holes the same relaxation time. r²SCAN usually makes a gap too narrow. HSE06 gives these bands a gap of 0.74 eV.", "The bands have a gap of 0.44 eV, against a gap of 0.64 eV without spin–orbit coupling.", "Within 0.3 eV of their bottom, the conduction bands have minima at Γ (one valley).", "The undoped values hang on the gap, and the coefficient above all on the assumption that electrons and holes have the same relaxation time. At 300 and 600 K they hold only for a perfect crystal, since a real one's defects can outnumber so few carriers.", "A null Seebeck coefficient at one doping is where the Fermi level would lie over 0.5 eV beyond the gap, which wasn't calculated.", "The highest power factor is sought among the dopings of 10¹⁷ to 10²¹ per cm³ that give the coefficient the carriers' own sign, and leave the Fermi level within 0.5 eV of the gap. At 600 and 900 K it is still rising at one of those limits. At 600 K its coefficient is under 100 μV/K in size, so the carriers' own conduction of heat would leave a poor thermoelectric."]}, "run_times": {"this_property": ["r²SCAN single point, 2 runs (4 atoms): 6 s (108 k-points) and 8 s (392 k-points) on 4 vCPUs (AMD EPYC).", "r²SCAN single point with band energies, 4 runs (4 atoms, 196 k-points): from 7 s (bands at 21 k-points) to 24 s (bands at 150 k-points) on 4 vCPUs (AMD EPYC), summing to 47 s.", "r²SCAN+SOC single point with band energies, 3 runs (4 atoms, 196 k-points): from 21 s (bands at 29 k-points) to 27 s (bands at 46 k-points) on 4 vCPUs (AMD EPYC), summing to 75 s.", "r²SCAN+SOC single point with band energies (4 atoms, 196 k-points, bands at 62 k-points): 12 s on 16 vCPUs (AMD EPYC).", "BoltzTraP2, band interpolation and Boltzmann transport (4 atoms, 10 bands, 157 irreducible k-points): 12 s on 4 vCPUs (Intel Xeon).", "BoltzTraP2, band interpolation and search for valleys (4 atoms, 10 bands, 157 irreducible k-points): 11 s on 4 vCPUs (Intel Xeon).", "Together these used 14 vCPU-minutes."]}}